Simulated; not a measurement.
{"formula": "Ba2CaH6", "space_group": "P-3m1", "property": "band gap", "method": {"name": "HSE06, without phonons or spin–orbit coupling, but for the values that name the coupling", "program": "dft", "known_error": "In our tests on 150 semiconductors to which it gave 1 to 4 eV, HSE06 missed the measured gap by 0.3 eV on average, and was up to about 1 eV too narrow in ionic ones."}, "notes": ["HSE06's band edges were sought on its k-mesh, at points where the ground state's bands lie at or near their edges, and where its own levels pointed to a narrower gap. So a place that symmetry doesn't fix is usually taken from those bands, and is only rough.", "Coordinates of k are in the reciprocal axes of the conventional cell."], "structure": {"cell": {"a": 6.181, "c": 4.396}, "sites": [["Ba", "2d", "1/3", "2/3", 0.2695], ["Ca", "1a", 0, 0, 0], ["H", "6i", 0.1839, 0.8161, 0.7624]], "relaxed_in": "r²SCAN", "starting_structure": "a guess, made by putting other elements into another crystal's structure, and relaxing or resizing it with learned potentials"}, "values": {"band_gap_eV": 3.05, "gap_type": "indirect", "valence_top_at": "K", "conduction_bottom_at": "near k = (0, 0.45, 0.33)", "least_direct_gap_eV": 3.41, "least_direct_gap_at": "K", "band_gap_with_spin_orbit_eV": 3.05}, "ground_state": {"method": "r²SCAN", "program": "dft", "energy_above_hull_meV_per_atom": 46, "band_gap_eV": 2.58, "magnetic_order": "none"}, "notes_on_the_results": {"notes": ["Spin–orbit coupling doesn't change the gap in r²SCAN on this structure, and so is taken not to change HSE06's."]}, "run_times": {"this_property": ["HSE06 single point with band energies (9 atoms, 72 k-points, bands at 1 k-point): 10 s on 16 vCPUs (Intel Xeon).", "r²SCAN+SOC single point with band energies (9 atoms, 72 k-points, with a search for the band edges over many further k-points): 4 s on 16 vCPUs (Intel Xeon).", "Together these used 3.7 vCPU-minutes.", "Of these, the runs added for a study of the band edges with spin–orbit coupling (methods run: r²SCAN+SOC) used 64 vCPU-seconds.", "A calculation may also rest on runs that weren't added for it."]}}